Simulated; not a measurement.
{"property": "ideal tensile strength", "host": "Ni3Sn4", "host_structure": "Ni3Sn4-type", "load": "tension along [0 1 0]", "series": ["Ideal strengths of Ni3Sn4-type Ni3Sn4", "The ideal strength of Ni3Sn4-type crystals in tension along [0 1 0]"], "definition": "The crystal is stretched along [0 1 0], which is z, with its atoms and the other five stresses relaxed. The x axis is along [1 0 0]. The ideal strength is the first peak of the true stress against the engineering strain, along a path that keeps the cell's periodicity and the symmetry that the load leaves. It is an upper bound for a crystal with no defects, and real ones usually fail far below it.", "method": "r²SCAN, PBEsol and RPBE each relaxed the crystal and followed its own path, in VASP 6.6.1 (a patched build), in a cell of 7 atoms with 768 k-points and Methfessel–Paxton smearing of 0.2 eV. All values are from plane waves to 600 eV and the PAW datasets Ni_sv_GW and Sn_d_GW. Stresses were corrected for the basis's Pulay stress. An optimiser of ours relaxed whatever the load's symmetry leaves free, until what was left should change the stress by about 1% or 0.02 GPa, though a point, even the peak, can be some 6% high where the crystal is about to give way. The highest point was then nudged, within that symmetry, and relaxed again more tightly. A fall of under 2% or 0.12 GPa isn't counted as a peak. The peak is the highest calculated point, so its strain can be off by half a step, and its stress can be about 2% low. The runs had no spin, and at the highest stress a start from parallel moments found no lower state. r²SCAN's path was tested near its highest stress, and further back if it was unstable there. The test took the phonons by finite displacements (Phonopy), at the 3 wavevectors of a supercell of 21 atoms with 128 k-points, and long waves in every direction from the elastic constants under that stress. It misses instabilities at other wavevectors, and any that has healed by that strain. Wavevectors are in the conventional cell's reciprocal vectors. A long wave's stiffness isn't given where a phonon at Γ is imaginary. There is no spin–orbit coupling, zero-point motion or temperature.", "known_errors": "On the cases calculated so far, the main method missed its check against published measurements, most of them taken from abstracts or at second hand: the limit in tension should be at least the strength of the best whiskers, nanowires and sheets, and was 2.4 times that at the median of 31 axes. But it was over 10% below in 5, mostly fcc metals along [1 1 0], whose measurements are themselves doubtful. Over all, the order was right in 84% of the pairs whose measurements differ by over 30%. In a sample of cases, a finer k-mesh with less smearing moved most peaks by under 1%, but several metals' by up to 7%. Where a curve pauses, the mesh can also decide whether that pause counts as the first peak, and so change the value severalfold. Single points in a second code, our DFT code, on the same structures gave most peak stresses within 2%, and all over 1 GPa within 6%. A metal's first slope is less certain than its peak. ", "peak_stress_GPa": {"r2SCAN": 13.7, "PBEsol": 14.1, "RPBE": 10.7}, "agreement": "The methods span 3.4 GPa, or 26% of their mean size.", "strain_at_the_peak_percent": {"r2SCAN": 20.0, "PBEsol": 22.5, "RPBE": 20.0}, "how_the_path_ends": {"r2SCAN, PBEsol and RPBE": "The stress passes through a smooth peak."}, "earlier_instability": "In r²SCAN the path becomes unstable at about 14.5% strain and 12.7 GPa, which is 92% of its highest stress, by a soft phonon at Γ. Beyond that the crystal would leave this path. It may fail there, or turn into a less symmetric form that carries more, which wasn't followed.", "peak_stress_over_modulus_under_this_load_r2SCAN": 0.112, "unstrained_crystal": {"space_group": "C2/m (12)", "conventional_cell_to_which_the_indices_refer": {"r2SCAN": {"a_ang": 12.177, "b_ang": 4.063, "c_ang": 5.204, "beta": 105.11}, "PBEsol": {"a_ang": 12.111, "b_ang": 4.037, "c_ang": 5.188, "beta": 105.26}, "RPBE": {"a_ang": 12.414, "b_ang": 4.141, "c_ang": 5.32, "beta": 105.04}}, "modulus_under_this_load_from_the_elastic_constants_r2SCAN_GPa": 122, "the_same_from_a_parabola_through_the_path's_first_three_points_r2SCAN_GPa": 123, "structure_r2SCAN": {"cell_ang": [[6.088, 0.0, -2.032], [6.088, 0.0, 2.032], [-1.356, -5.024, 0.0]], "atoms_ang": ["Ni 0.000 0.000 0.000", "Ni 2.165 -1.690 0.000", "Ni 8.655 -3.334 0.000", "Sn 4.274 -3.449 0.000", "Sn 6.546 -1.575 0.000", "Sn 0.996 -4.082 0.000", "Sn 9.825 -0.942 0.000"]}}, "path_r2SCAN": {"columns": ["strain_percent", "stress_GPa", "energy_meV_per_atom", "volume_change_percent", "strain_along_x_percent", "strain_along_y_percent", "the_Ni–Sn_bond_that_stretches_most_ang"], "rows": ["0.0 | 0.01 | 0.0 | 0.0 | 0.0 | 0.0 | 2.675", "1.0 | 1.24 | 0.7 | 0.4 | -0.2 | -0.4 | 2.686", "2.5 | 3.06 | 4.3 | 1.0 | -0.6 | -0.9 | 2.706", "5.0 | 5.8 | 16.4 | 2.1 | -1.1 | -1.7 | 2.743", "7.5 | 8.17 | 35.2 | 3.3 | -1.5 | -2.5 | 2.784", "10.0 | 10.2 | 59.5 | 4.6 | -1.7 | -3.2 | 2.827", "12.5 | 11.8 | 88.3 | 5.9 | -2.0 | -4.0 | 2.873", "15.0 | 12.9 | 120.2 | 7.1 | -2.1 | -4.8 | 2.921", "17.5 | 13.5 | 154.2 | 8.5 | -2.1 | -5.6 | 2.973", "20.0 | 13.7 | 188.9 | 9.8 | -1.8 | -6.7 | 3.025", "22.5 | 13.6 | 223.3 | 11.1 | -1.3 | -7.9 | 3.08", "25.0 | 13.1 | 256.6 | 12.3 | -0.7 | -9.3 | 3.134"]}, "tests_of_stability_r2SCAN": {"columns": ["strain_percent", "lowest_phonon", "stiffness_of_the_softest_long_wave_GPa"], "rows": ["10.0 | 1.64 THz at q = (1, 0.333, 0) | 29.6", "12.5 | 1.45 THz at q = (1, 0.333, 0) | 24.0", "15.0 | 0.70i THz at Γ | –", "17.5 | 1.69i THz at Γ | –"]}, "path_PBEsol_strain_percent_and_stress_GPa": "0.0 -0.01; 1.0 1.17; 2.5 2.93; 5.0 5.62; 7.5 7.97; 10.0 10.0; 12.5 11.7; 15.0 12.9; 17.5 13.7; 20.0 14.0; 22.5 14.1; 25.0 13.8; 27.5 13.5", "path_RPBE_strain_percent_and_stress_GPa": "0.0 0.01; 1.0 0.92; 2.5 2.28; 5.0 4.42; 7.5 6.27; 10.0 7.87; 12.5 9.12; 15.0 9.97; 17.5 10.6; 20.0 10.7; 22.5 10.6; 25.0 10.4", "at_the_highest_stress_r2SCAN": {"space_group": "C2/m (12)", "stresses_xx_yy_zz_yz_xz_xy_GPa_tension_positive": [0.01, 0.01, 13.7, 0.0, 0.0, 0.0], "bonds_in_the_cell_with_their_lengths_unstrained_and_here_ang": ["4 Ni–Sn: 2.67 to 3.02", "4 Ni–Sn: 2.66 to 2.92", "4 Ni–Sn: 2.61 to 2.86", "2 Ni–Ni: 2.64 to 2.86", "1 Sn–Sn: 2.95 to 2.96", "2 Ni–Sn: 2.53 to 2.53", "2 Ni–Sn: 2.64 to 2.55", "2 Ni–Sn: 2.66 to 2.49", "2 Ni–Sn: 2.75 to 2.56", "2 Ni–Ni: 2.75 to 2.55"], "structure": {"cell_ang": [[5.979, 0.19, -2.438], [5.979, 0.19, 2.438], [-1.489, -4.728, 0.0]], "atoms_ang": ["Ni 0.000 0.000 0.000", "Ni 2.024 -1.555 0.000", "Ni 8.445 -2.793 0.000", "Sn 4.074 -3.094 0.000", "Sn 6.395 -1.254 0.000", "Sn 0.849 -3.752 0.000", "Sn 9.620 -0.597 0.000"]}}, "run_times": ["r²SCAN relaxation of the crystal, in VASP (7 atoms): 3,149 s on 32 vCPUs (Intel Xeon).", "r²SCAN relaxations along the path, in VASP, 5 runs (7 atoms): 1,151 to 1,796 s each on 32 vCPUs (AMD EPYC, Intel Xeon).", "r²SCAN single point at the peak, and a trial of moments, in VASP (7 atoms): 1,001 s on 32 vCPUs (Intel Xeon).", "r²SCAN phonons and stiffness of the unstrained crystal, in VASP (21 atoms): 20,526 s on 32 vCPUs (Intel Xeon).", "r²SCAN phonons and stiffness of the strained crystal, in VASP, 4 runs (21 atoms): 20,772 to 23,917 s each on 32 vCPUs (AMD EPYC).", "PBEsol relaxation of the crystal, in VASP (7 atoms): 519 s on 32 vCPUs (AMD EPYC).", "PBEsol relaxations along the path, in VASP, 3 runs (7 atoms): 671 to 1,511 s each on 32 vCPUs (AMD EPYC, Intel Xeon).", "RPBE relaxation of the crystal, in VASP (7 atoms): 741 s on 32 vCPUs (AMD EPYC).", "RPBE relaxations along the path, in VASP, 3 runs (7 atoms): 983 to 1,404 s each on 32 vCPUs (AMD EPYC, Intel Xeon)."]}